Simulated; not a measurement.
{"formula": "Zr4VGa3", "space_group": "I4/mcm", "property": "Bader charges", "method": {"name": "r²SCAN, with Bader's analysis of the density", "program": "our DFT code", "known_error": "In our tests on over 100 crystals, our DFT code's and VASP's mean charges of an element differed by 0.01 e in the median, and by about 0.3 e at most, in perchlorates, where our DFT code's match a calculation with all the electrons."}, "notes": ["Sites are numbered by element in the order of the structure's list, and are given only where an element's atoms differ by 0.05 e or more.", "A Bader charge is not an oxidation state: in a salt it's usually smaller, and in an alloy it also counts how the atoms share the space.", "Our own script averages the atoms' charges, and gives any maximum of the density on a bond between two like atoms of a non-metal or metalloid to those atoms.", "Electrons between the atoms, as in an electride, count as an atom's unless the density has a maximum there.", "The remaining notes are on the crystal's structure and ground state.", "r²SCAN can give a metal moments that are too large, or that the real one lacks, and can choose the wrong order."], "caution": "The crystal's structure or ground state is in some doubt; see the notes after the results.", "values": {"mean_charges_e": {"Zr": 1.11, "V": 0.45, "Ga": -1.63}, "charges_of_unlike_sites_e": {"Ga1": -1.51, "Ga2": -1.68}, "mean_basin_volumes_Å3": {"Zr": 16.9, "V": 14.8, "Ga": 23.0}}, "structure": {"cell": {"a": 10.672, "c": 5.318}, "sites": [["Zr", "16k", 0.0825, 0.2213, 0], ["V", "4b", 0, 0.5, 0.25], ["Ga", "4a", 0, 0, 0.25], ["Ga", "8h", 0.1535, 0.6535, 0]], "relaxed_in": "r²SCAN", "starting_structure": "a guess, made by putting other elements into another crystal's structure, and relaxing or resizing it with learned potentials"}, "ground_state": {"method": "r²SCAN", "program": "our DFT code", "energy_above_hull_meV_per_atom": 23, "magnetic_order": "ferrimagnetic"}, "notes_on_the_results": {"notes": ["The remaining notes are on the crystal's structure and ground state.", "In its magnetic order, a distortion shifts atoms by up to 0.03 Å, which is averaged out in the structure that is given."]}, "run_times": {"this_property": ["Our DFT code, r²SCAN single point with Bader charges (32 atoms, 160 k-points, spin-polarised): 3.5 min on 16 vCPUs (AMD EPYC)."]}}